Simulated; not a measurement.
{"formula": "MgPd3Au2", "space_group": "Cmmm", "property": "orbital make-up of the electronic states", "method": {"name": "r²SCAN, with Löwdin's projections of the states", "program": "our DFT code", "known_error": "In our tests on 61 crystals, our DFT code and VASP agreed within 0.05 eV on a centre and 1 point on a share nine times in ten, but another choice of orbitals often changes a share by 10 to 60% of itself, and typically moves a centre by 0.1 eV, or by 0.3 for an early metal's d and 0.7 for a metal's p."}, "notes": ["Our DFT code projects the states on free atoms' orbitals, made orthogonal by Löwdin's method, and our own script averages over energy, so counts and shares are approximate.", "A shell's centre is the mean energy of the middle 80% of its filled states, over all its element's atoms, and its marks are the means around their 10% and 90% points. Its count includes its share of the bonds, so a formally empty shell has one too.", "Energies are from the Fermi level, and states are counted down to −12 eV. A shell may have gaps between its marks, so its centre is a mean and needn't be a level. Weight in a distant band can pull a mark far out, and the centre too.", "Densities of states are of both spins, and are converged to about 5%, except beside narrow peaks and in dips. Those at the Fermi level are averaged over about 0.1 eV, so beside a steep edge they take in its tail.", "The rest of the states lies in shells that aren't named, such as most elements' outer s, or in no orbital, as between the atoms. Most metals' empty p shells aren't projected on, so their neighbours' counts and shares take in part of that weight.", "These states are calculated without spin–orbit coupling, which would split Au 5d."], "values": {"filled_shells": {"Pd 4d": {"electrons_per_atom": 9.5, "centre_eV": -2.28, "lower_mark_eV": -4.7, "upper_mark_eV": -0.8}, "Au 5d": {"electrons_per_atom": 9.7, "centre_eV": -4.21, "lower_mark_eV": -5.5, "upper_mark_eV": -1.6}}, "states_at_the_fermi_level_per_eV_per_atom": 0.32, "mean_states_per_eV_per_atom_in_ranges_from_the_fermi_level": {"−1.5 to 0 eV": 1.25, "−0.3 to 0 eV": 0.46, "0 to 0.3 eV": 0.26, "0 to 1.5 eV": 0.24}, "shares_at_the_fermi_level_percent": {"Pd 4d": 53, "Au 5d": 10, "the rest": 37}, "states_at_the_fermi_level_per_eV_per_atom_of_its_element": {"Pd 4d": 0.34, "Au 5d": 0.098}}, "structure": {"cell": {"a": 4.074, "b": 12.241, "c": 3.83}, "sites": [["Mg", "2a", 0, 0, 0], ["Pd", "2c", 0.5, 0, 0.5], ["Pd", "4j", 0, 0.166, 0.5], ["Au", "4i", 0, 0.3365, 0]], "relaxed_in": "r²SCAN", "starting_structure": "a guess, made by putting other elements into another crystal's structure, and relaxing or resizing it with learned potentials"}, "ground_state": {"method": "r²SCAN", "program": "our DFT code", "energy_above_hull_meV_per_atom": 0, "magnetic_order": "none"}, "notes_on_the_results": {"notes": ["Within 1.5 eV of the Fermi level the density of states, per eV and atom and averaged over about 0.1 eV, is highest (2.34) at the lower end of that range. Within 1.5 eV of the Fermi level it is lowest (0.21) at +1.15 eV."]}, "run_times": {"this_property": ["Our DFT code, r²SCAN single point with density of states (6 atoms, 9×9×9 k-mesh, 17×17×17 k-mesh for the density of states): 19 s on 16 vCPUs (AMD EPYC)."]}}